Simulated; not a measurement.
{"formula": "Pd3AuAl2", "space_group": "P2_1/m", "property": "plasma frequency and Fermi velocity", "method": {"name": "r²SCAN", "program": "The DFT code and BoltzTraP2 26.3.1", "known_error": "In our tests on 28 metals, its plasma frequencies missed the measured ones by 13% in the median and were mostly too high, most of all in the magnets Fe and FeSn, at 1.7 and 2.6 times the measured."}, "notes": ["BoltzTraP2 interpolated the bands from 13366 irreducible k-points. The sums over the Fermi surface are at 300 K, without spin–orbit coupling. The plasma frequency is Drude's, unscreened. All electrons are taken to have one mean free path λ, which isn't calculated. Correlations that make electrons heavier are left out."], "values": {"plasma_frequency_eV": 4.39, "rms_fermi_velocity_1e5_m_per_s": 7.03, "resistivity_times_mean_free_path_1e-16_ohm_m2": 19.0, "lowest_plasma_frequency_eV": 3.64, "highest_plasma_frequency_eV": 5.21, "resistivity_times_mean_free_path_along_best_axis_1e-16_ohm_m2": 14.4, "resistivity_times_mean_free_path_along_worst_axis_1e-16_ohm_m2": 25.9}, "structure": {"cell": {"a": 5.473, "b": 4.11, "c": 7.895, "beta": 90.6}, "sites": [["Pd", "2e", 0.0465, 0.25, 0.2058], ["Pd", "2e", 0.1695, 0.25, 0.5641], ["Pd", "2e", 0.661, 0.25, 0.9361], ["Au", "2e", 0.5476, 0.25, 0.2925], ["Al", "2e", 0.1882, 0.25, 0.8947], ["Al", "2e", 0.7218, 0.25, 0.6156]], "relaxed_in": "r²SCAN", "starting_structure": "a guess, made by putting other elements into another crystal's structure, and relaxing or resizing it with learned potentials"}, "ground_state": {"method": "r²SCAN", "program": "dft", "energy_above_hull_meV_per_atom": 0, "magnetic_order": "none"}, "notes_on_the_results": {"notes": ["The plasma frequency is 5.21 eV along b, 4.18 at 15° from [101] and 3.64 at 5° from [10−1], with a root mean square of 4.39. On their own k-mesh, these sums have 0.22 states per eV and atom at the Fermi level.", "The resistivity times λ is 14.4 × 10⁻¹⁶ Ω m² along b, 20.0 at 7° from [101] and 25.9 at 13° from [10−1], with a harmonic mean of 19.0."]}, "run_times": {"this_property": ["r²SCAN single point with band energies, 31 runs (12 atoms, 252 k-points): from 13 s (bands at 118 k-points) to 33 s (bands at 924 k-points) on 16 vCPUs, summing to 13 min.", "BoltzTraP2, band interpolation and Boltzmann transport, 4 runs (12 atoms, 6 bands): from 7 s (118 irreducible k-points) to 31 s (2,328 irreducible k-points) on 4 vCPUs (AMD EPYC), summing to 54 s.", "BoltzTraP2, band interpolation and Boltzmann transport, 2 runs (12 atoms, 6 bands): 1.7 min (6,468 irreducible k-points) and 10 min (13,366 irreducible k-points) on 32 vCPUs (Intel Xeon).", "Together these used 9.7 vCPU-hours."]}}